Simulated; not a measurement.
{"material": "amorphous Ge₃₈As₅Se₄₉S₈", "family": "chalcogenide glasses", "design": {"Ge": 38, "As": 5, "Sb": 0, "Si": 0, "Ga": 0, "chalcogens": {"Se": 86, "S": 14}}, "nominal_atomic_percent": {"Ge": 38, "As": 5, "Se": 49.02, "S": 7.98}, "method": "One small cell of this glass, which a learned potential quenched from the melt. r²SCAN-D3 in the DFT code relaxed the atoms without spin, in a cell whose volume the potential had set, and HSE06 was run on the result. A gap lies between a cell's highest filled and lowest empty levels at Γ. The gap without tail states leaves about four orbitals per hundred atoms out of each band. The formation energy is from the elements' crystals, with no correction. The quench is many orders of magnitude faster than any real melt's, and the glass has no hydrogen or pores, so a deposited film may be denser or lighter. This composition may crystallise or unmix when it is really melted. In tests r²SCAN-D3 lowered the potential's resting cells by 20 to 75 meV/atom, so the potential's structures are approximate.", "check_against_measurements": "None of these values has been checked against measurements.", "atoms_in_the_cell": {"As": 4, "Ge": 30, "S": 6, "Se": 39}, "shows_crystalline_order": false, "formation_energy_ev_per_atom": -0.15, "r2scan_gap_ev": 1.027, "r2scan_gap_without_tail_states_ev": 1.526, "hse06_gap_ev": 1.422, "hse06_gap_without_tail_states_ev": 2.004, "relaxation": {"converged": true, "steps": 11, "energy_change_ev": -1.69, "largest_force_left_ev_per_angstrom": 0.053}, "structure_from_the_learned_potential": {"cubic_cell_side_angstrom": 13.091, "positions_angstrom": {"As": [[11.172, 5.282, 8.269], [10.052, 4.231, 1.577], [4.896, 0.892, 0.248], [10.509, 6.51, 2.496]], "Ge": [[7.311, 0.295, 2.606], [9.193, 0.369, 5.288], [9.284, 7.679, 6.308], [5.965, 2.764, 6.173], [9.359, 5.368, 11.589], [12.576, 1.923, 8.614], [13.075, 11.252, 1.134], [8.051, 0.741, 11.691], [9.573, 11.831, 1.047], [1.193, 12.352, 10.538], [1.719, 7.674, 8.236], [8.162, 6.995, 1.687], [1.19, 5.472, 0.199], [8.224, 1.505, 8.196], [4.241, 7.727, 11.145], [11.76, 4.8, 5.917], [12.193, 7.621, 8.6], [12.932, 7.898, 4.549], [0.907, 1.673, 5.19], [2.112, 8.346, 1.167], [7.572, 10.862, 7.979], [8.482, 10.405, 11.094], [1.893, 12.468, 7.145], [4.66, 6.217, 0.92], [4.272, 5.972, 6.207], [2.679, 2.087, 10.541], [7.724, 8.395, 12.499], [6.501, 8.45, 4.534], [2.107, 1.11, 1.825], [4.022, 9.778, 5.926]], "S": [[0.321, 1.312, 10.879], [0.49, 11.499, 8.578], [8.038, 4.908, 0.56], [2.981, 5.855, 8.173], [11.58, 8.455, 6.488], [0.544, 7.669, 12.867]], "Se": [[11.311, 4.204, 12.676], [11.756, 2.464, 5.327], [0.619, 10.611, 12.019], [3.717, 12.479, 1.728], [13.085, 4.264, 9.163], [10.12, 12.19, 11.808], [6.188, 4.929, 7.288], [8.611, 2.735, 6.188], [11.048, 10.218, 1.911], [10.04, 7.653, 12.216], [5.902, 1.437, 8.311], [6.53, 7.353, 10.588], [2.266, 2.723, 3.583], [1.764, 8.969, 6.127], [9.81, 5.627, 4.667], [2.94, 9.137, 9.763], [3.052, 2.533, 0.086], [9.338, 9.511, 9.05], [0.681, 5.636, 5.133], [1.929, 1.794, 7.449], [8.699, 9.279, 4.503], [1.493, 10.104, 2.619], [4.331, 8.821, 0.263], [2.587, 6.299, 2.363], [9.639, 0.834, 2.226], [6.789, 11.903, 10.29], [9.464, 12.595, 7.712], [0.929, 12.404, 4.976], [6.473, 6.358, 3.399], [4.175, 11.811, 7.097], [3.478, 12.844, 10.541], [7.231, 11.413, 1.225], [6.836, 12.799, 4.843], [5.636, 8.226, 6.858], [9.245, 2.301, 10.125], [4.772, 9.824, 3.679], [12.94, 0.519, 1.441], [6.065, 2.166, 1.932], [3.362, 5.568, 11.761]]}}, "structure_relaxed_by_dft": {"cubic_cell_side_angstrom": 13.091, "positions_angstrom": {"As": [[11.07, 5.237, 8.286], [10.185, 4.397, 1.568], [4.819, 1.02, 0.017], [11.008, 6.501, 2.577]], "Ge": [[7.363, 0.394, 2.355], [9.481, 0.505, 4.965], [9.417, 7.539, 6.486], [6.222, 3.032, 5.897], [9.319, 5.497, 11.591], [11.976, 1.828, 8.996], [13.025, 11.214, 1.224], [8.132, 0.575, 11.419], [9.53, 11.847, 0.821], [0.98, 12.305, 10.688], [1.637, 7.388, 8.307], [8.628, 7.459, 1.8], [1.22, 5.361, 0.442], [8.41, 1.535, 7.937], [4.096, 7.508, 11.034], [11.882, 4.834, 6.009], [12.136, 7.533, 8.814], [13.006, 7.886, 4.743], [0.989, 1.621, 5.38], [2.112, 8.281, 1.143], [7.585, 11.091, 7.589], [8.127, 10.275, 10.833], [1.806, 12.404, 7.29], [4.774, 6.161, 0.951], [4.361, 5.914, 6.34], [2.19, 2.153, 10.635], [7.46, 8.386, 12.394], [6.553, 8.434, 4.64], [2.197, 0.981, 1.939], [3.979, 9.74, 5.977]], "S": [[13.089, 1.205, 11.123], [0.334, 11.476, 8.718], [8.187, 5.267, 0.723], [3.239, 5.832, 8.396], [11.63, 8.476, 6.657], [0.433, 7.503, 13.047]], "Se": [[11.393, 4.356, 12.609], [11.906, 2.506, 5.341], [0.296, 10.518, 12.079], [3.711, 12.361, 1.307], [12.823, 4.098, 9.433], [9.995, 11.879, 11.56], [6.375, 5.003, 7.326], [8.817, 2.88, 6.028], [10.931, 10.338, 1.993], [9.877, 7.851, 12.094], [6.117, 1.408, 7.911], [6.351, 7.244, 10.413], [2.653, 2.345, 3.828], [1.746, 8.999, 6.32], [10.031, 5.712, 4.635], [2.713, 8.987, 9.864], [2.88, 2.541, 0.211], [9.052, 9.494, 8.804], [0.851, 5.677, 5.371], [2.055, 1.694, 7.548], [8.675, 9.42, 4.969], [1.579, 10.131, 2.568], [4.343, 8.639, 0.17], [2.721, 6.416, 2.487], [9.584, 1.011, 1.604], [6.751, 12.079, 9.946], [9.61, 12.634, 7.367], [0.607, 12.363, 5.239], [6.708, 6.481, 3.387], [4.086, 11.78, 7.135], [3.213, 12.949, 10.565], [7.183, 11.427, 1.077], [7.123, 12.937, 4.589], [5.586, 8.204, 6.885], [9.446, 2.266, 9.959], [4.863, 9.897, 3.785], [12.99, 0.435, 1.841], [5.95, 2.203, 1.78], [3.279, 5.419, 11.836]]}}, "run_times": ["a learned potential's quench at 0.5 K/ps in LAMMPS, 4 melts to a run, 4 runs (400 atoms): 6,695 to 7,127 s each on 4 vCPUs (AMD EPYC).", "a learned potential's quench of 6 small cells in LAMMPS (79 atoms): 259 s on 4 vCPUs (Intel Xeon).", "r²SCAN-D3 relaxation, 6 runs (78 to 82 atoms): 139 to 260 s each on 16 vCPUs (AMD EPYC, Intel Xeon).", "r²SCAN-D3 single point, 6 runs (78 to 82 atoms): 9 to 19 s each on 16 vCPUs (AMD EPYC, Intel Xeon).", "HSE06 single point, 6 runs (78 to 82 atoms): 25 to 54 s each on 16 vCPUs (AMD EPYC, Intel Xeon)."]}